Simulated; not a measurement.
{"material": "C2/c Ta₂O₅(100) on Pmc2₁ InGaN₂(010) [wurtzite (10-10)]", "family": "junctions of semiconductors and insulators", "design": {"substrate": "InGaN2", "film": "Ta2O5", "fit": 1}, "method": "One abrupt interface between two stoichiometric slabs in vacuum, at 0 K, with the film strained to the substrate. Indices are on the axes of each space group's standard setting. Each crystal was relaxed beforehand in r²SCAN+rVV10 in VASP. The learned potential PET-MAD ranked its faces and endings, and with D3 chose the arrangement, and but for magnetic metals and some other magnets set the film's thinning and inner displacements and each slab's far face, which DFT holds as they are. r²SCAN+rVV10 in our DFT code (PAW, 480 eV, dipole correction) relaxed up to 6 Å on each side of the interface, and the same atoms of each slab alone, for up to three pairs of endings. The values are those of the pair with the highest work of separation less the cost of its two cuts, which is the potential's less what the bare slabs gain in DFT. Band edges are those of the unstrained bulk crystals in HSE06, plus any spin–orbit shift from r²SCAN in VASP, lined up by the atoms' potentials in each slab's middle, and followed to the interface along any field there.", "check_against_measurements": {"summary": "The valence offsets were compared with published measurements on 103 pairs, whatever face was measured, and the conduction offsets on 40, many of them derived from measured gaps. They were 0.91 and 0.93 eV off (root mean square). Half of the valence offsets were within 0.38 eV, but 19 missed by over 1 eV, and the worst by 3.9 eV. Sorted afterwards, those with a face that is said to be made neutral by a partly filled plane, or with a warning of a field, did no better than predicting no change, and those with a gap of over 6 eV were about 1.2 eV off. The work and the dipole are unchecked. About a fifth of the library was added after this comparison: most of its magnets, ordered alloys and semimetals, every crystal of over 24 atoms, and those with Pr, Nd or a noble gas.", "properties": {"valence offset": {"bar": "missed, with a mean error in a change of 0.92 eV, against a bar of 0.35 and 1.76 for predicting no change", "least_change_taken_as_resolved": "0.95 eV"}, "conduction offset": {"bar": "missed, with a mean error in a change of 0.70 eV, against a bar of 0.35 and 1.42 for predicting no change", "least_change_taken_as_resolved": "0.95 eV"}}}, "known_limit": "Our DFT code often warns that a k-mesh, which is shifted off Γ, lacks the crystal's symmetry. For 107 bulk crystals with that warning, the HSE06 gaps were within 0.1 eV of VASP's. Its effect on the slabs is untested.", "warnings": ["Under this face, InGaN₂'s ordered cell has planes with unlike shares of In and Ga, where a random alloy's are alike. So its bare levels and the values belong to this ordering and ending, and needn't be the alloy's.", "InGaN₂ is a small ordered cell, which stands for a crystal whose mixed atoms are usually disordered. Its gap and band edges may differ from a random one's by a few tenths of an eV.", "This is the B form of Ta₂O₅, which is made under pressure, and not the form of usual films.", "Nothing tests how far the two crystals would react in time, or whether this interface could be grown. Other faces, endings or oxygen contents can give very different values."], "substrate": {"formula": "InGaN2", "space_group": "Pmc2_1", "lattice_lengths_A": [3.341, 5.848, 5.45], "face": "(010)", "cells_in_the_ending": 1, "outer_planes_before_relaxing": "InN, GaN at 1.0 Å, GaN at 2.8 Å", "on_the_relaxed_bare_face": "each element's outermost atom lies at a depth of 0.0 Å for N, 0.2 Å for In and 0.8 Å for Ga", "hse06_gap_eV": 1.59, "r2scan_rvv10_gap_without_spin_orbit_coupling_eV": 0.82, "spin_orbit_coupling_included": true, "bare_ionisation_energy_eV": 5.82, "bare_electron_affinity_eV": 4.23}, "film": {"formula": "Ta2O5", "space_group": "C2/c", "lattice_lengths_A": [12.798, 4.838, 5.511], "face": "(100)", "cells_in_the_ending": 1, "outer_planes_before_relaxing": "O₂, Ta₂ at 0.8 Å, O₂ at 1.2 Å, O₂ at 2.5 Å", "on_the_relaxed_bare_face": "each element's outermost atom lies at a depth of 0.0 Å for O and 0.7 Å for Ta", "note": "The lattice lengths are the unstrained crystal's, and the bare levels the strained film's.", "hse06_gap_eV": 4.69, "r2scan_rvv10_gap_without_spin_orbit_coupling_eV": 3.68, "spin_orbit_coupling_included": true, "bare_ionisation_energy_eV": 8.8, "bare_electron_affinity_eV": 4.11}, "fit": "2 cells of Ta₂O₅(100) on 3 of InGaN₂(010), with [001] along [001], in 54.6 Å² and 180 atoms; the film is strained by +3.6% and −1.1% in the plane and −0.4% along its normal", "values": {"valence_offset_eV": -1.92, "conduction_offset_eV": 1.17, "work_of_separation_J_per_m2": 1.28, "shortest_distance_across_A": 2.12, "interface_dipole_eV": 1.06, "alignment": "straddling (type I), with the lower conduction edge in InGaN₂ and the higher valence edge in InGaN₂"}, "standard_errors": {}, "definitions": {"valence_offset_eV": "The film's valence edge less the substrate's.", "conduction_offset_eV": "The film's conduction edge less the substrate's.", "work_of_separation_J_per_m2": "The energy to part the interface into two relaxed slabs, with the film still strained.", "shortest_distance_across_A": "The shortest distance between an atom of the substrate and one of the film.", "interface_dipole_eV": "How far joining raises the film's levels against the substrate's, from where a common vacuum level puts them."}, "search": ["the learned potential PET-MAD, with D3's dispersion, relaxed 32 placings of 2 pairs of endings, and has a work of separation of 1.16 J/m² for this one", "InGaN₂ ends, before relaxing and in one cell of its face, in InN, GaN at 1.0 Å, GaN at 2.8 Å", "Ta₂O₅ ends, before relaxing and in one cell of its face, in O₂, Ta₂ at 0.8 Å, O₂ at 1.2 Å, O₂ at 2.5 Å", "InGaN₂'s indices are on its ordered cell's axes, and its (010) is the (10-10) face of its parent wurtzite"], "other_endings": ["in the same DFT with InGaN₂ ending in GaN, InN at 1.0 Å, which ranks 0.08 J/m² behind: valence offset −2.03 eV, conduction offset +1.06 eV, dipole +0.21 eV and work of separation 1.25 J/m², with a bare ionisation energy of 6.57 eV for InGaN₂ and O–Ga nearest across (its joined cell's furthest atom, of O, moved 1.17 Å)"], "bonding": "shortest distance across 2.12 Å (Ta–N, the film's atom first); contacts within 1.17 times their covalent radii and 0.7 Å of both atoms' shortest: Ta–N 3.7 per nm² at 2.12–2.16 Å, O–In 7.3 per nm² at 2.24–2.40 Å", "structure": {"cell_A": [[0.0, 5.45, 0.0], [-10.023, 0.0, 0.0], [0.0, 0.0, 53.76]], "symbols": "In N Ga N N Ga N In In N Ga N N Ga N In In N Ga N N Ga N In In N Ga N N Ga N In In N Ga N N Ga N In In N Ga N N Ga N In In N Ga N N Ga N In In N Ga N N Ga N In In N Ga N N Ga N In In N Ga N N Ga N In In N Ga N N Ga N In In N Ga N N Ga N In O O Ta Ta O O O O O O Ta Ta O O O O Ta Ta O O O O O O Ta Ta O O O O Ta Ta O O O O O O Ta Ta O O O O Ta Ta O O O O O O Ta Ta O O O O Ta Ta O O O O O O Ta Ta O O O O Ta Ta O O O O O O Ta Ta O O", "substrate_atoms": 96, "positions_from_the_learned_potential_A": [[-6.68, 5.25, 6.89], [-6.68, 3.22, 6.66], [-5.01, 2.71, 7.5], [-5.01, 0.78, 7.7], [-5.01, 3.5, 9.35], [-5.01, 5.43, 9.52], [-6.68, 0.57, 10.38], [-6.68, 2.74, 10.42], [-6.68, 5.45, 12.46], [-6.68, 3.28, 12.52], [-5.01, 2.72, 13.43], [-5.01, 0.77, 13.53], [-5.01, 3.5, 15.21], [-5.01, 5.44, 15.31], [-6.68, 0.55, 16.22], [-6.68, 2.72, 16.28], [-6.68, 5.45, 18.31], [-6.68, 3.28, 18.37], [-5.01, 2.72, 19.28], [-5.01, 0.77, 19.38], [-5.01, 3.5, 21.06], [-5.01, 5.44, 21.16], [-6.68, 0.55, 22.06], [-6.68, 2.72, 22.13], [-6.63, 0.01, 24.16], [-6.63, 3.29, 24.2], [-5.01, 2.74, 25.18], [-5.03, 0.8, 25.36], [-5.03, 3.56, 26.99], [-5.0, 0.06, 27.21], [-6.81, 0.54, 28.1], [-6.73, 2.69, 27.91], [-3.34, 5.25, 6.89], [-3.34, 3.22, 6.66], [-1.67, 2.71, 7.5], [-1.67, 0.78, 7.7], [-1.67, 3.5, 9.35], [-1.67, 5.43, 9.52], [-3.34, 0.57, 10.38], [-3.34, 2.74, 10.42], [-3.34, 5.45, 12.46], [-3.34, 3.28, 12.52], [-1.67, 2.72, 13.43], [-1.67, 0.77, 13.53], [-1.67, 3.5, 15.21], [-1.67, 5.44, 15.31], [-3.34, 0.55, 16.22], [-3.34, 2.72, 16.28], [-3.34, 5.45, 18.31], [-3.34, 3.28, 18.37], [-1.67, 2.72, 19.28], [-1.67, 0.77, 19.38], [-1.67, 3.5, 21.06], [-1.67, 5.44, 21.16], [-3.34, 0.55, 22.06], [-3.34, 2.72, 22.13], [-3.41, 0.02, 24.16], [-3.39, 3.3, 24.22], [-1.72, 2.71, 25.07], [-1.72, 0.78, 25.12], [-1.7, 3.51, 26.85], [-1.67, 5.44, 26.91], [-3.19, 0.65, 27.96], [-3.31, 2.83, 28.02], [-0.0, 5.25, 6.89], [-10.02, 3.22, 6.66], [-8.35, 2.71, 7.5], [-8.35, 0.78, 7.7], [-8.35, 3.5, 9.35], [-8.35, 5.43, 9.52], [-10.02, 0.57, 10.38], [-10.02, 2.74, 10.42], [0.0, 5.45, 12.46], [0.0, 3.28, 12.52], [-8.35, 2.72, 13.43], [-8.35, 0.77, 13.53], [-8.35, 3.5, 15.21], [-8.35, 5.44, 15.31], [0.0, 0.55, 16.22], [0.0, 2.72, 16.28], [0.0, 5.45, 18.31], [0.0, 3.28, 18.37], [-8.35, 2.72, 19.28], [-8.35, 0.77, 19.38], [-8.35, 3.5, 21.06], [-8.35, 5.44, 21.16], [0.0, 0.55, 22.06], [0.0, 2.72, 22.13], [-10.02, 0.01, 24.16], [-0.0, 3.28, 24.21], [-8.31, 2.71, 25.03], [-8.3, 0.77, 25.16], [-8.3, 3.49, 26.81], [-8.35, 5.41, 26.95], [-0.01, 0.48, 27.57], [-10.0, 2.5, 27.59], [-4.1, 1.61, 47.1], [-8.89, 4.34, 47.1], [-5.14, 0.15, 46.36], [-7.86, 2.88, 46.35], [-6.39, 4.13, 46.43], [-6.61, 1.4, 46.43], [-8.39, 2.94, 44.54], [-4.6, 0.22, 44.54], [-6.78, 4.82, 43.19], [-6.21, 2.1, 43.18], [-7.74, 3.31, 42.8], [-5.24, 0.59, 42.8], [-8.64, 1.5, 42.03], [-4.34, 4.22, 42.03], [-6.85, 3.17, 40.89], [-6.14, 0.44, 40.89], [-7.76, 1.38, 40.12], [-5.23, 4.1, 40.12], [-8.7, 5.29, 39.74], [-4.29, 2.57, 39.74], [-5.9, 4.47, 38.37], [-7.08, 1.76, 38.38], [-4.29, 0.93, 37.01], [-8.7, 3.66, 37.01], [-5.23, 4.85, 36.63], [-7.75, 2.13, 36.63], [-6.14, 3.06, 35.86], [-6.85, 0.34, 35.86], [-4.34, 4.74, 34.71], [-8.63, 1.98, 34.7], [-5.25, 2.89, 34.08], [-7.74, 0.19, 33.83], [-6.17, 1.39, 33.56], [-6.76, 4.12, 33.5], [-8.24, 0.65, 32.07], [-4.38, 3.27, 32.41], [-6.66, 2.55, 30.14], [-6.09, 5.17, 30.78], [-7.64, 0.64, 30.15], [-5.12, 3.5, 30.75], [-8.71, 4.58, 29.83], [-4.25, 1.9, 29.98], [-9.12, 1.61, 47.1], [-3.88, 4.34, 47.1], [-0.12, 0.15, 46.36], [-2.85, 2.88, 46.35], [-1.38, 4.13, 46.43], [-1.6, 1.4, 46.43], [-3.38, 2.94, 44.54], [-9.61, 0.22, 44.54], [-1.77, 4.82, 43.19], [-1.19, 2.1, 43.18], [-2.73, 3.31, 42.8], [-0.23, 0.59, 42.8], [-3.63, 1.5, 42.03], [-9.35, 4.22, 42.03], [-1.84, 3.17, 40.89], [-1.13, 0.44, 40.89], [-2.74, 1.38, 40.12], [-0.22, 4.1, 40.12], [-3.68, 5.29, 39.74], [-9.31, 2.57, 39.74], [-0.89, 4.47, 38.37], [-2.07, 1.76, 38.38], [-9.3, 0.93, 37.01], [-3.69, 3.66, 37.01], [-0.22, 4.85, 36.63], [-2.74, 2.13, 36.63], [-1.13, 3.06, 35.86], [-1.84, 0.34, 35.86], [-9.34, 4.73, 34.69], [-3.61, 1.96, 34.72], [-0.25, 2.9, 34.04], [-2.76, 0.19, 33.82], [-1.2, 1.41, 33.55], [-1.75, 4.13, 33.55], [-3.25, 0.47, 32.02], [-9.57, 3.29, 32.28], [-1.59, 2.22, 30.04], [-1.26, 4.9, 30.33], [-2.78, 0.63, 30.08], [-0.09, 3.42, 30.53], [-3.79, 4.32, 29.69], [-9.06, 2.02, 29.68]], "relaxed_positions_A": [[-6.68, 5.25, 6.89], [-6.68, 3.22, 6.66], [-5.01, 2.71, 7.5], [-5.01, 0.78, 7.7], [-5.01, 3.5, 9.35], [-5.01, 5.43, 9.52], [-6.68, 0.57, 10.38], [-6.68, 2.74, 10.42], [-6.68, 5.45, 12.46], [-6.68, 3.28, 12.52], [-5.01, 2.72, 13.43], [-5.01, 0.77, 13.53], [-5.01, 3.5, 15.21], [-5.01, 5.44, 15.31], [-6.68, 0.55, 16.22], [-6.68, 2.72, 16.28], [-6.68, 5.45, 18.31], [-6.68, 3.28, 18.37], [-5.01, 2.72, 19.28], [-5.01, 0.77, 19.38], [-5.01, 3.5, 21.06], [-5.01, 5.44, 21.16], [-6.68, 0.55, 22.06], [-6.68, 2.72, 22.13], [-6.63, 0.01, 24.16], [-6.64, 3.29, 24.21], [-5.02, 2.74, 25.19], [-5.03, 0.8, 25.38], [-5.03, 3.55, 27.0], [-5.0, 0.06, 27.21], [-6.82, 0.54, 28.12], [-6.74, 2.7, 27.94], [-3.34, 5.25, 6.89], [-3.34, 3.22, 6.66], [-1.67, 2.71, 7.5], [-1.67, 0.78, 7.7], [-1.67, 3.5, 9.35], [-1.67, 5.43, 9.52], [-3.34, 0.57, 10.38], [-3.34, 2.74, 10.42], [-3.34, 5.45, 12.46], [-3.34, 3.28, 12.52], [-1.67, 2.72, 13.43], [-1.67, 0.77, 13.53], [-1.67, 3.5, 15.21], [-1.67, 5.44, 15.31], [-3.34, 0.55, 16.22], [-3.34, 2.72, 16.28], [-3.34, 5.45, 18.31], [-3.34, 3.28, 18.37], [-1.67, 2.72, 19.28], [-1.67, 0.77, 19.38], [-1.67, 3.5, 21.06], [-1.67, 5.44, 21.16], [-3.34, 0.55, 22.06], [-3.34, 2.72, 22.13], [-3.41, 0.01, 24.16], [-3.39, 3.29, 24.22], [-1.72, 2.71, 25.07], [-1.72, 0.78, 25.12], [-1.7, 3.49, 26.86], [-1.65, 5.43, 26.91], [-3.18, 0.65, 27.98], [-3.31, 2.84, 28.03], [-0.0, 5.25, 6.89], [-10.02, 3.22, 6.66], [-8.35, 2.71, 7.5], [-8.35, 0.78, 7.7], [-8.35, 3.5, 9.35], [-8.35, 5.43, 9.52], [-10.02, 0.57, 10.38], [-10.02, 2.74, 10.42], [0.0, 5.45, 12.46], [0.0, 3.28, 12.52], [-8.35, 2.72, 13.43], [-8.35, 0.77, 13.53], [-8.35, 3.5, 15.21], [-8.35, 5.44, 15.31], [0.0, 0.55, 16.22], [0.0, 2.72, 16.28], [0.0, 5.45, 18.31], [0.0, 3.28, 18.37], [-8.35, 2.72, 19.28], [-8.35, 0.77, 19.38], [-8.35, 3.5, 21.06], [-8.35, 5.44, 21.16], [0.0, 0.55, 22.06], [0.0, 2.72, 22.13], [-10.02, 0.0, 24.16], [-0.0, 3.27, 24.22], [-8.32, 2.7, 25.05], [-8.31, 0.77, 25.17], [-8.32, 3.47, 26.82], [-8.38, 5.39, 26.96], [-0.02, 0.45, 27.63], [-10.01, 2.48, 27.61], [-4.09, 1.6, 47.12], [-8.88, 4.32, 47.12], [-5.12, 0.14, 46.37], [-7.85, 2.86, 46.37], [-6.38, 4.11, 46.45], [-6.59, 1.39, 46.45], [-8.38, 2.92, 44.56], [-4.58, 0.2, 44.56], [-6.77, 4.8, 43.21], [-6.19, 2.08, 43.2], [-7.73, 3.3, 42.82], [-5.23, 0.57, 42.82], [-8.63, 1.48, 42.05], [-4.33, 4.21, 42.05], [-6.83, 3.15, 40.91], [-6.13, 0.42, 40.91], [-7.74, 1.36, 40.14], [-5.22, 4.09, 40.14], [-8.68, 5.28, 39.76], [-4.28, 2.55, 39.76], [-5.89, 4.46, 38.39], [-7.07, 1.74, 38.39], [-4.27, 0.92, 37.03], [-8.68, 3.65, 37.03], [-5.22, 4.84, 36.65], [-7.74, 2.11, 36.65], [-6.13, 3.05, 35.88], [-6.83, 0.33, 35.88], [-4.33, 4.73, 34.74], [-8.62, 1.98, 34.72], [-5.24, 2.9, 34.08], [-7.74, 0.2, 33.84], [-6.16, 1.39, 33.58], [-6.74, 4.12, 33.52], [-8.22, 0.63, 32.09], [-4.35, 3.27, 32.44], [-6.64, 2.54, 30.17], [-6.08, 5.16, 30.79], [-7.61, 0.63, 30.12], [-5.1, 3.5, 30.77], [-8.69, 4.57, 29.84], [-4.23, 1.89, 30.03], [-9.1, 1.6, 47.12], [-3.87, 4.32, 47.12], [-0.11, 0.14, 46.37], [-2.84, 2.86, 46.37], [-1.37, 4.11, 46.45], [-1.58, 1.39, 46.45], [-3.37, 2.92, 44.56], [-9.59, 0.2, 44.56], [-1.75, 4.8, 43.21], [-1.18, 2.08, 43.2], [-2.72, 3.3, 42.82], [-0.22, 0.57, 42.82], [-3.62, 1.48, 42.05], [-9.34, 4.21, 42.05], [-1.82, 3.15, 40.91], [-1.11, 0.42, 40.91], [-2.73, 1.36, 40.14], [-0.21, 4.09, 40.14], [-3.67, 5.28, 39.76], [-9.29, 2.55, 39.76], [-0.88, 4.46, 38.39], [-2.06, 1.74, 38.39], [-9.29, 0.92, 37.03], [-3.67, 3.65, 37.03], [-0.21, 4.84, 36.65], [-2.73, 2.11, 36.65], [-1.11, 3.05, 35.88], [-1.82, 0.33, 35.88], [-9.33, 4.72, 34.71], [-3.6, 1.96, 34.74], [-0.24, 2.9, 34.05], [-2.76, 0.2, 33.82], [-1.19, 1.41, 33.56], [-1.73, 4.13, 33.58], [-3.24, 0.45, 32.03], [-9.53, 3.28, 32.3], [-1.56, 2.21, 30.03], [-1.24, 4.89, 30.38], [-2.75, 0.63, 30.05], [-0.06, 3.42, 30.56], [-3.76, 4.32, 29.7], [-9.03, 2.02, 29.69]], "largest_force_eV_per_A": 0.035}, "run_times": ["structure search with the learned potential PET-MAD and D3 (180 atoms): 339 s on 16 vCPUs (AMD EPYC).", "r²SCAN+rVV10 potentials and edges of a bulk crystal in our DFT code, 2 runs (8 to 14 atoms): 4 to 9 s each on 16 vCPUs (AMD EPYC, Intel Xeon).", "HSE06 band edges of a bulk crystal in our DFT code, 2 runs (8 to 14 atoms): 10 to 22 s each on 16 vCPUs (AMD EPYC).", "r²SCAN+rVV10 relaxation of a slab in our DFT code, 5 runs (84 to 180 atoms): 54 to 634 s each on 16 vCPUs (AMD EPYC, Intel Xeon).", "r²SCAN+rVV10 single point of a slab in our DFT code, 5 runs (84 to 180 atoms): 25 to 166 s each on 16 vCPUs (AMD EPYC)."]}